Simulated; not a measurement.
{"material": "amorphous Si₈₃Al₁₂Ta₅ oxide", "family": "silicate, aluminate and oxynitride glasses", "design": {"Al": 12, "Mg": 0, "Sr": 0, "La": 0, "Y": 0, "Sc": 0, "Ta": 5, "Ti": 0, "nitrogen": 0}, "nominal_atomic_percent": {"Si": 27.99, "Al": 4.05, "Ta": 1.69, "O": 66.27}, "method": "One small cell of this glass, which a learned potential quenched from the melt. r²SCAN in the DFT code relaxed the atoms without spin, in a cell whose volume the potential had set, and HSE06 was run on the result. A gap lies between a cell's highest filled and lowest empty levels at Γ, so tail and defect states count. The formation energy is from the elements' crystals and O₂ and N₂ molecules, with no correction. The quench is many orders of magnitude faster than any real melt's, and the glass has no hydrogen or pores, so a deposited film may be denser or lighter. This composition may crystallise or unmix when it is really melted.", "check_against_measurements": "None of these values has been checked against measurements.", "atoms_in_the_cell": {"Al": 3, "O": 53, "Si": 23, "Ta": 1}, "shows_crystalline_order": false, "formation_energy_ev_per_atom": -2.887, "r2scan_gap_ev": 4.398, "hse06_gap_ev": 5.643, "relaxation": {"converged": true, "steps": 9, "energy_change_ev": -0.126, "largest_force_left_ev_per_angstrom": 0.039}, "structure_from_the_learned_potential": {"cubic_cell_side_angstrom": 10.711, "positions_angstrom": {"Al": [[8.86, 8.885, 0.951], [2.419, 2.068, 7.559], [10.114, 1.95, 7.389]], "O": [[7.61, 10.34, 7.419], [7.945, 10.248, 0.086], [2.81, 0.369, 7.309], [4.758, 4.416, 4.506], [10.036, 0.356, 8.094], [1.748, 2.265, 9.141], [4.495, 5.547, 6.737], [4.797, 10.531, 1.057], [9.868, 9.275, 6.225], [1.031, 2.769, 3.731], [9.069, 8.494, 8.518], [3.151, 9.422, 10.232], [0.757, 2.992, 1.033], [7.01, 0.629, 2.49], [5.198, 0.351, 6.418], [4.199, 5.912, 2.458], [5.921, 8.547, 6.526], [0.175, 0.57, 4.713], [2.661, 1.199, 0.61], [2.404, 5.475, 8.568], [2.264, 9.836, 2.037], [6.178, 3.362, 6.378], [8.641, 2.102, 6.466], [6.313, 2.302, 0.083], [7.792, 8.796, 2.315], [8.574, 7.407, 0.132], [2.832, 1.045, 4.842], [9.815, 4.447, 2.793], [8.045, 3.622, 4.496], [3.72, 9.264, 5.305], [8.035, 3.898, 9.683], [10.567, 8.997, 1.303], [1.735, 4.88, 2.513], [3.098, 3.703, 0.001], [9.542, 5.925, 8.879], [1.856, 7.419, 2.545], [8.604, 10.271, 4.266], [8.29, 4.618, 7.052], [4.609, 5.543, 9.362], [3.812, 7.765, 8.235], [6.282, 5.154, 0.387], [5.206, 7.065, 4.491], [7.018, 6.684, 8.937], [6.008, 9.538, 4.079], [2.66, 6.248, 0.413], [0.291, 8.932, 3.84], [3.587, 3.122, 6.775], [5.208, 7.743, 10.499], [0.986, 2.214, 6.424], [5.413, 9.824, 8.819], [10.209, 3.357, 8.387], [6.892, 5.443, 3.176], [7.775, 3.515, 1.711]], "Si": [[1.309, 1.675, 4.879], [4.381, 8.725, 9.452], [3.156, 10.41, 0.831], [3.771, 6.187, 7.981], [0.582, 3.757, 2.501], [8.588, 7.168, 9.273], [7.118, 3.744, 0.268], [9.154, 9.829, 7.599], [7.784, 3.389, 6.088], [5.941, 6.351, 10.081], [9.046, 4.428, 8.498], [4.726, 4.018, 6.098], [3.617, 0.074, 5.956], [10.093, 9.895, 4.757], [1.027, 8.804, 2.383], [2.636, 6.117, 2.057], [6.061, 9.982, 7.296], [8.155, 4.333, 3.066], [7.359, 9.939, 3.328], [5.194, 8.554, 5.059], [5.318, 5.689, 3.638], [1.957, 2.493, 10.703], [3.039, 5.141, 10.054]], "Ta": [[6.508, 0.521, 0.713]]}}, "structure_relaxed_by_dft": {"cubic_cell_side_angstrom": 10.711, "positions_angstrom": {"Al": [[8.832, 8.872, 0.934], [2.421, 2.07, 7.556], [10.125, 1.948, 7.39]], "O": [[7.61, 10.352, 7.422], [7.847, 10.258, 0.135], [2.823, 0.378, 7.29], [4.794, 4.432, 4.534], [10.054, 0.341, 8.058], [1.735, 2.256, 9.14], [4.538, 5.548, 6.763], [4.78, 10.515, 1.072], [9.808, 9.212, 6.203], [0.959, 2.713, 3.714], [9.055, 8.529, 8.555], [3.151, 9.406, 10.231], [0.747, 2.993, 1.03], [7.01, 0.653, 2.526], [5.219, 0.371, 6.388], [4.181, 5.899, 2.481], [5.926, 8.566, 6.505], [0.27, 0.486, 4.819], [2.642, 1.179, 0.603], [2.442, 5.429, 8.583], [2.231, 9.818, 2.025], [6.191, 3.327, 6.408], [8.67, 2.102, 6.443], [6.319, 2.335, 0.079], [7.861, 8.82, 2.362], [8.486, 7.396, 0.116], [2.87, 1.11, 4.836], [9.805, 4.455, 2.8], [8.011, 3.62, 4.489], [3.733, 9.311, 5.267], [8.03, 3.944, 9.673], [10.559, 8.96, 1.224], [1.736, 4.848, 2.55], [3.096, 3.679, 0.007], [9.557, 5.939, 8.862], [1.822, 7.4, 2.527], [8.633, 10.377, 4.285], [8.291, 4.614, 7.034], [4.622, 5.542, 9.393], [3.802, 7.74, 8.243], [6.306, 5.182, 0.412], [5.199, 7.09, 4.475], [7.025, 6.653, 8.896], [6.041, 9.555, 4.082], [2.647, 6.208, 0.428], [0.22, 8.912, 3.78], [3.607, 3.134, 6.795], [5.242, 7.756, 10.476], [1.001, 2.251, 6.423], [5.38, 9.816, 8.776], [10.183, 3.357, 8.397], [6.894, 5.462, 3.165], [7.788, 3.511, 1.712]], "Si": [[1.321, 1.67, 4.893], [4.377, 8.718, 9.437], [3.144, 10.389, 0.83], [3.792, 6.156, 8.001], [0.563, 3.741, 2.511], [8.584, 7.165, 9.255], [7.134, 3.767, 0.262], [9.155, 9.822, 7.577], [7.794, 3.378, 6.086], [5.975, 6.362, 10.078], [9.047, 4.448, 8.474], [4.76, 4.013, 6.12], [3.635, 0.112, 5.935], [10.093, 9.874, 4.764], [0.983, 8.783, 2.344], [2.617, 6.098, 2.069], [6.067, 9.998, 7.275], [8.146, 4.334, 3.069], [7.408, 9.957, 3.359], [5.195, 8.582, 5.051], [5.323, 5.702, 3.648], [1.939, 2.487, 10.703], [3.063, 5.117, 10.068]], "Ta": [[6.476, 0.573, 0.776]]}}, "run_times": ["a learned potential's quench at 7 K/ps in LAMMPS, 4 melts to a run, 4 runs (398 to 403 atoms): 5,399 to 5,579 s each on 4 vCPUs (AMD EPYC).", "a learned potential's quench of 6 small cells in LAMMPS (80 atoms): 323 s on 4 vCPUs (AMD EPYC).", "r²SCAN relaxation, 6 runs (80 atoms): 31 to 54 s each on 16 vCPUs (AMD EPYC).", "r²SCAN single point, 6 runs (80 atoms): 6 to 23 s each on 16 vCPUs (AMD EPYC, Intel Xeon).", "HSE06 single point, 6 runs (80 atoms): 21 to 24 s each on 16 vCPUs (AMD EPYC, Intel Xeon)."]}